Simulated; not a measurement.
{"material": "Im-3m Ta(100) on Fm-3m PbS(100)", "family": "metals on semiconductors and insulators", "design": {"substrate": "PbS", "film": "Ta", "fit": 1}, "method": "One abrupt interface between two stoichiometric slabs in vacuum, at 0 K, with the film strained to the substrate. Indices are on the axes of each space group's standard setting. Each crystal was relaxed beforehand in r²SCAN+rVV10 in VASP. The learned potential PET-MAD ranked its faces and endings, and with D3 chose the arrangement, and but for magnetic metals and some other magnets set the film's thinning and inner displacements and each slab's far face, which DFT holds as they are. r²SCAN+rVV10 in our DFT code (PAW, 480 eV, dipole correction) relaxed up to 6 Å on each side of the interface, and the same atoms of each slab alone, for up to three pairs of endings. The values are those of the pair with the highest work of separation less the cost of its two cuts, which is the potential's less what the bare slabs gain in DFT. Band edges are those of the unstrained bulk crystals in HSE06, plus any spin–orbit shift, lined up by the atoms' potentials in each slab's middle, and followed to the interface along any field there. The spin–orbit shifts of PbS are HSE06's own, on that build. They're how far the whole zone's edges move, against the mean potential, when the coupling is turned on.", "check_against_measurements": {"summary": "The barriers were compared with published measurements on 249 pairs, whatever face was measured and with a pair's two barriers related by its measured gap, and were 0.45 eV off for electrons and 0.53 for holes (root mean square), with the largest misses on wide gaps. Their differences between two substrates under one metal beat predicting none, though for electrons only narrowly without the gaps of over 5 eV, but those between two metals on one substrate didn't: they were 0.44 eV off against 0.38, though 70% of those measured at 0.2 eV or more had the right sign. The works were compared with those of 62 pairs, mostly from liquid drops on ceramics or glass and then raised by 28% (the median by which the solid metals' calculated surface energies exceed their liquids' measured surface tensions), and were 0.76 J/m² too high on average, most of all on nitrides, SiC and diamond, and their differences were worse than predicting none (1.04 against 0.54 J/m²). The dipole is unchecked. Where two metals' barriers were calculated to differ by 0.65 eV or more, the measured difference was typically a third of that, so a ranking of metals is the calculation's, and may not hold in real contacts. The 25 electron barriers that were calculated at 0.6 eV or less, with 1.5 eV or more for holes, were 0.5 eV too low on average. About a fifth of the library was added after this comparison: most of its magnets, ordered alloys and semimetals, every crystal of over 24 atoms, and those with Pr, Nd or a noble gas. Eleven electron barriers with those metals, seven of them Cr's, were then 0.77 eV off, or 0.43 without Cr on BN, which was 2.2 eV too low. Three more were stopped unfinished.", "properties": {"electron barrier": {"bar": "missed, with an error in a change of substrate of 0.63 eV, against a bar of 0.40 and 1.31 for predicting no change", "least_change_taken_as_resolved": "0.65 eV"}, "hole barrier": {"bar": "missed, with an error in a change of substrate of 0.80 eV, against a bar of 0.40 and 1.71 for predicting no change", "least_change_taken_as_resolved": "0.8 eV"}}, "failed": {"a barrier's change between two metals on one substrate": "an error of 0.44 eV, against a bar of 0.40 and 0.38 for predicting no change", "work of separation": "an error in a change of 1.04 J/m², against a bar of 0.45 and 0.54 for predicting no change"}}, "known_limit": "Against measurements of liquid metals on crystals with a gap, this method's works of separation did worse than predicting no change. They are those of ideal, clean faces, and can be many times the measured ones, above all on diamond, SiC and nitrides. Our DFT code often warns that a k-mesh, which is shifted off Γ, lacks the crystal's symmetry. For 107 bulk crystals with that warning, the HSE06 gaps were within 0.1 eV of VASP's. Its effect on the slabs is untested.", "warnings": ["Nothing tests how far the two crystals would react in time, or whether this interface could be grown. Other faces, endings or oxygen contents can give very different values."], "caution": "Some of these results are doubtful; see the notes after them.", "substrate": {"formula": "PbS", "space_group": "Fm-3m", "lattice_lengths_A": [5.944, 5.944, 5.944], "face": "(100)", "cells_in_the_ending": 1, "outer_planes_before_relaxing": "PbS, PbS at 3.0 Å", "on_the_relaxed_bare_face": "each element's outermost atom lies at a depth of 0.0 Å for Pb and 0.0 Å for S", "hse06_gap_eV": 0.3, "r2scan_rvv10_gap_without_spin_orbit_coupling_eV": 0.59, "spin_orbit_coupling_included": true, "bare_ionisation_energy_eV": 4.4, "bare_electron_affinity_eV": 4.1}, "film": {"formula": "Ta", "space_group": "Im-3m", "lattice_lengths_A": [3.294, 3.294, 3.294], "face": "(100)", "cells_in_the_ending": 1, "outer_planes_before_relaxing": "Ta, Ta at 1.6 Å", "note": "The lattice lengths are the unstrained crystal's, and the bare levels the strained film's.", "bare_work_function_eV": 3.87}, "fit": "8 cells of Ta(100) on 5 of PbS(100), with [011] along [01-3], in 88.3 Å² and 136 atoms; the film is strained by +0.9% and +0.9% in the plane and −1.2% along its normal", "values": {"electron_barrier_eV": -0.01, "hole_barrier_eV": 0.31, "work_of_separation_J_per_m2": 2.62, "shortest_distance_across_A": 2.43, "interface_dipole_eV": -0.22}, "standard_errors": {}, "definitions": {"electron_barrier_eV": "The substrate's conduction edge less the Fermi level.", "hole_barrier_eV": "The Fermi level less the substrate's valence edge.", "work_of_separation_J_per_m2": "The energy to part the interface into two relaxed slabs, with the film still strained.", "shortest_distance_across_A": "The shortest distance between an atom of the substrate and one of the film.", "interface_dipole_eV": "How far joining raises the film's levels against the substrate's, from where a common vacuum level puts them."}, "search": ["the learned potential PET-MAD, with D3's dispersion, relaxed 32 placings, and has a work of separation of 2.78 J/m² for this one", "PbS ends, before relaxing and in one cell of its face, in PbS, PbS at 3.0 Å"], "other_endings": [], "bonding": "shortest distance across 2.43 Å (Ta–S, the film's atom first); contacts within 1.17 times their covalent radii and 0.7 Å of both atoms' shortest: Ta–S 14.7 per nm² at 2.43–2.68 Å, Ta–Pb 11.3 per nm² at 3.04–3.60 Å", "structure": {"cell_A": [[4.203, 8.407, 0.0], [-8.407, 4.203, 0.0], [0.0, 0.0, 46.08]], "symbols": "Pb S Pb S Pb S Pb S Pb S Pb S Pb S Pb S Pb S Pb S Pb S Pb S Pb S Pb S Pb S Pb S Pb S Pb S Pb S Pb S Pb S Pb S Pb S Pb S Pb S Pb S Pb S Pb S Pb S Pb S Pb S Pb S Pb S Pb S Pb S Pb S Pb S Pb S Pb S Pb S Ta Ta Ta Ta Ta Ta Ta Ta Ta Ta Ta Ta Ta Ta Ta Ta Ta Ta Ta Ta Ta Ta Ta Ta Ta Ta Ta Ta Ta Ta Ta Ta Ta Ta Ta Ta Ta Ta Ta Ta Ta Ta Ta Ta Ta Ta Ta Ta Ta Ta Ta Ta Ta Ta Ta Ta", "substrate_atoms": 80, "positions_from_the_learned_potential_A": [[-2.1, 6.31, 6.68], [-4.2, 4.21, 6.73], [-4.2, 4.2, 9.5], [-2.1, 6.3, 9.46], [-2.1, 6.3, 12.61], [-4.2, 4.2, 12.61], [-4.2, 4.2, 15.58], [-2.1, 6.3, 15.58], [-2.1, 6.3, 18.55], [-4.2, 4.2, 18.55], [-4.2, 4.2, 21.53], [-2.1, 6.3, 21.53], [-2.13, 6.26, 24.41], [-4.23, 4.23, 24.33], [-0.77, 9.94, 27.5], [-3.08, 3.83, 27.95], [-2.1, 10.51, 6.68], [-4.2, 8.41, 6.73], [-4.2, 8.4, 9.5], [-2.1, 10.51, 9.46], [-2.1, 10.51, 12.61], [-4.2, 8.41, 12.61], [-4.2, 8.41, 15.58], [-2.1, 10.51, 15.58], [-2.1, 10.51, 18.55], [-4.2, 8.41, 18.55], [-4.2, 8.41, 21.53], [-2.1, 10.51, 21.53], [-2.16, 10.48, 24.4], [-4.2, 8.45, 24.34], [-3.75, 6.34, 27.46], [-3.28, 9.27, 27.95], [-6.3, 6.31, 6.68], [-8.4, 4.21, 6.73], [-4.2, 12.61, 9.5], [-6.3, 6.3, 9.46], [-6.3, 6.3, 12.61], [0.0, 0.0, 12.61], [0.0, 0.0, 15.58], [-6.3, 6.3, 15.58], [-6.3, 6.3, 18.55], [0.0, 0.0, 18.55], [0.0, 0.0, 21.53], [-6.3, 6.3, 21.53], [-6.28, 6.23, 24.38], [0.03, 0.06, 24.37], [2.89, 6.98, 27.52], [-6.75, 4.56, 28.9], [2.11, 6.31, 6.68], [0.01, 4.21, 6.73], [0.0, 4.2, 9.5], [2.11, 6.3, 9.46], [2.1, 6.3, 12.61], [0.0, 4.2, 12.61], [0.0, 4.2, 15.58], [2.1, 6.3, 15.58], [2.1, 6.3, 18.55], [0.0, 4.2, 18.55], [0.0, 4.2, 21.53], [2.1, 6.3, 21.53], [2.07, 6.24, 24.38], [-0.01, 4.27, 24.34], [-0.11, 3.35, 27.44], [-6.04, 8.23, 27.94], [-2.1, 2.1, 6.68], [0.01, 8.41, 6.73], [0.0, 8.4, 9.5], [-2.1, 2.1, 9.46], [-2.1, 2.1, 12.61], [0.0, 8.41, 12.61], [0.0, 8.41, 15.58], [-2.1, 2.1, 15.58], [-2.1, 2.1, 18.55], [0.0, 8.41, 18.55], [0.0, 8.41, 21.53], [-2.1, 2.1, 21.53], [-2.13, 2.01, 24.42], [0.02, 8.43, 24.36], [-0.45, 6.64, 28.04], [-2.01, 1.07, 27.92], [0.6, 8.74, 39.4], [2.71, 7.69, 37.98], [0.61, 8.74, 36.33], [2.71, 7.69, 34.67], [0.62, 8.71, 33.04], [2.74, 7.62, 31.38], [0.76, 8.73, 29.8], [-1.5, 4.54, 39.4], [0.61, 3.49, 37.98], [-1.49, 4.54, 36.33], [0.61, 3.49, 34.67], [-1.5, 4.57, 33.05], [0.54, 3.45, 31.39], [-1.66, 4.54, 29.82], [1.66, 5.59, 39.4], [-4.65, 8.74, 37.98], [1.66, 5.59, 36.33], [-4.64, 8.74, 34.67], [1.63, 5.58, 33.04], [-4.65, 8.75, 31.47], [1.62, 5.42, 29.82], [-3.6, 10.85, 39.4], [-1.5, 9.79, 37.98], [-3.59, 10.84, 36.33], [-1.49, 9.79, 34.67], [-3.58, 10.84, 33.06], [-1.42, 9.83, 31.39], [-3.48, 10.81, 29.81], [-0.45, 1.39, 39.4], [-6.75, 4.54, 37.98], [-0.44, 1.39, 36.33], [-6.75, 4.54, 34.67], [-0.45, 1.37, 33.06], [-6.75, 4.55, 31.54], [-0.49, 1.27, 29.82], [-5.7, 6.64, 39.4], [-3.6, 5.59, 37.98], [-5.7, 6.64, 36.33], [-3.59, 5.59, 34.67], [-5.71, 6.65, 33.07], [-3.62, 5.66, 31.4], [-5.79, 6.69, 29.82], [-2.55, 7.69, 39.4], [-0.44, 6.64, 37.98], [-2.54, 7.69, 36.33], [-0.44, 6.64, 34.67], [-2.51, 7.71, 33.04], [-0.45, 6.64, 31.36], [-2.54, 7.86, 29.81], [-4.65, 3.49, 39.4], [-2.55, 2.44, 37.98], [-4.64, 3.49, 36.33], [-2.54, 2.44, 34.67], [-4.64, 3.5, 33.06], [-2.55, 2.43, 31.47], [-4.61, 3.62, 29.83]], "relaxed_positions_A": [[-2.1, 6.31, 6.68], [-4.2, 4.21, 6.73], [-4.2, 4.2, 9.5], [-2.1, 6.3, 9.46], [-2.1, 6.3, 12.61], [-4.2, 4.2, 12.61], [-4.2, 4.2, 15.58], [-2.1, 6.3, 15.58], [-2.1, 6.3, 18.55], [-4.2, 4.2, 18.55], [-4.2, 4.2, 21.53], [-2.1, 6.3, 21.53], [-2.11, 6.3, 24.39], [-4.22, 4.22, 24.34], [-0.81, 9.89, 27.49], [-3.03, 3.79, 27.93], [-2.1, 10.51, 6.68], [-4.2, 8.41, 6.73], [-4.2, 8.4, 9.5], [-2.1, 10.51, 9.46], [-2.1, 10.51, 12.61], [-4.2, 8.41, 12.61], [-4.2, 8.41, 15.58], [-2.1, 10.51, 15.58], [-2.1, 10.51, 18.55], [-4.2, 8.41, 18.55], [-4.2, 8.41, 21.53], [-2.1, 10.51, 21.53], [-2.18, 10.52, 24.37], [-4.21, 8.43, 24.35], [-3.73, 6.26, 27.48], [-3.29, 9.21, 27.96], [-6.3, 6.31, 6.68], [-8.4, 4.21, 6.73], [-4.2, 12.61, 9.5], [-6.3, 6.3, 9.46], [-6.3, 6.3, 12.61], [0.0, 0.0, 12.61], [0.0, 0.0, 15.58], [-6.3, 6.3, 15.58], [-6.3, 6.3, 18.55], [0.0, 0.0, 18.55], [0.0, 0.0, 21.53], [-6.3, 6.3, 21.53], [-6.28, 6.25, 24.38], [0.01, 0.05, 24.38], [2.86, 7.01, 27.56], [-6.75, 4.56, 28.82], [2.11, 6.31, 6.68], [0.01, 4.21, 6.73], [0.0, 4.2, 9.5], [2.11, 6.3, 9.46], [2.1, 6.3, 12.61], [0.0, 4.2, 12.61], [0.0, 4.2, 15.58], [2.1, 6.3, 15.58], [2.1, 6.3, 18.55], [0.0, 4.2, 18.55], [0.0, 4.2, 21.53], [2.1, 6.3, 21.53], [2.07, 6.26, 24.37], [-0.01, 4.26, 24.37], [-0.06, 3.36, 27.39], [-6.02, 8.23, 27.92], [-2.1, 2.1, 6.68], [0.01, 8.41, 6.73], [0.0, 8.4, 9.5], [-2.1, 2.1, 9.46], [-2.1, 2.1, 12.61], [0.0, 8.41, 12.61], [0.0, 8.41, 15.58], [-2.1, 2.1, 15.58], [-2.1, 2.1, 18.55], [0.0, 8.41, 18.55], [0.0, 8.41, 21.53], [-2.1, 2.1, 21.53], [-2.16, 2.04, 24.39], [0.02, 8.44, 24.37], [-0.46, 6.62, 27.8], [-2.04, 1.06, 27.91], [0.62, 8.72, 39.39], [2.72, 7.67, 37.98], [0.62, 8.72, 36.32], [2.72, 7.67, 34.66], [0.64, 8.71, 33.01], [2.74, 7.58, 31.36], [0.75, 8.63, 29.77], [-1.49, 4.52, 39.39], [0.62, 3.47, 37.98], [-1.48, 4.52, 36.32], [0.62, 3.47, 34.66], [-1.51, 4.53, 33.02], [0.53, 3.43, 31.39], [-1.62, 4.58, 29.79], [1.67, 5.57, 39.39], [-4.64, 8.72, 37.98], [1.67, 5.57, 36.32], [-4.63, 8.72, 34.66], [1.65, 5.55, 33.02], [-4.64, 8.73, 31.41], [1.54, 5.4, 29.78], [-3.59, 10.82, 39.39], [-1.48, 9.77, 37.98], [-3.58, 10.82, 36.32], [-1.48, 9.77, 34.66], [-3.57, 10.82, 33.03], [-1.39, 9.82, 31.37], [-3.42, 10.82, 29.77], [-0.44, 1.37, 39.39], [-6.74, 4.52, 37.98], [-0.43, 1.37, 36.32], [-6.74, 4.52, 34.66], [-0.45, 1.35, 33.03], [-6.74, 4.53, 31.5], [-0.48, 1.23, 29.79], [-5.69, 6.62, 39.39], [-3.59, 5.57, 37.98], [-5.68, 6.62, 36.32], [-3.58, 5.57, 34.66], [-5.69, 6.64, 33.04], [-3.61, 5.66, 31.38], [-5.82, 6.67, 29.8], [-2.54, 7.67, 39.39], [-0.43, 6.62, 37.98], [-2.53, 7.67, 36.32], [-0.43, 6.62, 34.66], [-2.52, 7.7, 33.01], [-0.44, 6.62, 31.4], [-2.45, 7.83, 29.8], [-4.64, 3.47, 39.39], [-2.54, 2.42, 37.98], [-4.63, 3.47, 36.32], [-2.53, 2.42, 34.66], [-4.63, 3.48, 33.04], [-2.54, 2.41, 31.41], [-4.62, 3.64, 29.77]], "largest_force_eV_per_A": 0.076}, "notes_on_the_results": {"warnings": ["Spin–orbit coupling may close or invert PbS's gap, so its edges may be out by a few tenths of an eV.", "A negative barrier's size isn't reliable, since the edges were corrected after the charge had settled, and the k-mesh misses the band's extremum. It means that there is little or no barrier, and that the other is about the gap.", "The joined cell has rearranged, moving an atom of Pb in PbS by 2.8 Å, and another search could end elsewhere.", "The comparison with measurements had no search of the whole zone, and took every spin–orbit shift from r²SCAN, so it doesn't test how the edges of PbS are found here."]}, "run_times": ["structure search with the learned potential PET-MAD and D3 (136 atoms): 388 s on 16 vCPUs (AMD EPYC).", "r²SCAN+rVV10 potentials and edges of a bulk crystal in our DFT code (2 atoms): 5 s on 16 vCPUs (AMD EPYC).", "HSE06 band edges of a bulk crystal in our DFT code (2 atoms): 8 s on 16 vCPUs (AMD EPYC).", "r²SCAN+rVV10 relaxation of a slab in our DFT code, 3 runs (56 to 136 atoms): 26 to 605 s each on 16 vCPUs (AMD EPYC).", "r²SCAN+rVV10 single point of a slab in our DFT code (136 atoms): 164 s on 60 vCPUs (AMD EPYC).", "r²SCAN+rVV10 single point of a slab in our DFT code, 2 runs (56 to 80 atoms): 62 to 73 s each on 16 vCPUs (AMD EPYC).", "HSE06 band edges of PbS, at listed points and over the zone, in our DFT code (2 atoms): 9 s on 16 vCPUs (AMD EPYC).", "HSE06 band edges of PbS over the zone, without and with spin–orbit coupling, each started from r²SCAN, in our DFT code (2 atoms): 54 s on 16 vCPUs (Intel Xeon)."]}